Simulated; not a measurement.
{"material": "I-42m Cu₂ZnGeS₄(001) on Fm-3m Cs₂PbCl₆(100)", "family": "junctions of semiconductors and insulators", "design": {"substrate": "Cs2PbCl6", "film": "Cu2ZnGeS4", "fit": 1}, "method": "One abrupt interface between two stoichiometric slabs in vacuum, at 0 K, with the film strained to the substrate. Indices are on the axes of each space group's standard setting. Each crystal was relaxed beforehand in r²SCAN+rVV10 in VASP. The learned potential PET-MAD ranked its faces and endings, and with D3 chose the arrangement, and but for magnetic metals and some other magnets set the film's thinning and inner displacements and each slab's far face, which DFT holds as they are. r²SCAN+rVV10 in our DFT code (PAW, 480 eV, dipole correction) relaxed up to 6 Å on each side of the interface, and the same atoms of each slab alone, for up to three pairs of endings. The values are those of the pair with the highest work of separation less the cost of its two cuts, which is the potential's less what the bare slabs gain in DFT. Band edges are those of the unstrained bulk crystals in HSE06, plus any spin–orbit shift from r²SCAN in VASP, lined up by the atoms' potentials in each slab's middle, and followed to the interface along any field there.", "check_against_measurements": {"summary": "The valence offsets were compared with published measurements on 103 pairs, whatever face was measured, and the conduction offsets on 40, many of them derived from measured gaps. They were 0.91 and 0.93 eV off (root mean square). Half of the valence offsets were within 0.38 eV, but 19 missed by over 1 eV, and the worst by 3.9 eV. Sorted afterwards, those with a face that is said to be made neutral by a partly filled plane, or with a warning of a field, did no better than predicting no change, and those with a gap of over 6 eV were about 1.2 eV off. The work and the dipole are unchecked. About a fifth of the library was added after this comparison: most of its magnets, ordered alloys and semimetals, every crystal of over 24 atoms, and those with Pr, Nd or a noble gas.", "properties": {"valence offset": {"bar": "missed, with a mean error in a change of 0.92 eV, against a bar of 0.35 and 1.76 for predicting no change", "least_change_taken_as_resolved": "0.95 eV"}, "conduction offset": {"bar": "missed, with a mean error in a change of 0.70 eV, against a bar of 0.35 and 1.42 for predicting no change", "least_change_taken_as_resolved": "0.95 eV"}}}, "warnings": ["Nothing tests how far the two crystals would react in time, or whether this interface could be grown. Other faces, endings or oxygen contents can give very different values."], "caution": "Some of these results are doubtful; see the notes after them.", "substrate": {"formula": "Cs2PbCl6", "space_group": "Fm-3m", "lattice_lengths_A": [10.377, 10.377, 10.377], "face": "(100)", "cells_in_the_ending": 1, "outer_planes_before_relaxing": "CsCl, PbCl₄ at 2.6 Å (the cut goes through a plane of Cs₂Cl₂, and leaves it partly filled, with CsCl)", "on_the_relaxed_bare_face": "each element's outermost atom lies at a depth of 0.0 Å for Cl, 0.3 Å for Cs and 2.6 Å for Pb", "hse06_gap_eV": 2.42, "r2scan_rvv10_gap_without_spin_orbit_coupling_eV": 1.59, "spin_orbit_coupling_included": true, "bare_ionisation_energy_eV": 6.81, "bare_electron_affinity_eV": 4.39}, "film": {"formula": "Cu2ZnGeS4", "space_group": "I-42m", "lattice_lengths_A": [5.262, 5.262, 10.58], "face": "(001)", "cells_in_the_ending": 1, "outer_planes_before_relaxing": "Cu, S₂ at 1.3 Å, ZnGe at 2.6 Å (the cut goes through a plane of Cu₂, and leaves it partly filled, with Cu)", "on_the_relaxed_bare_face": "each element's outermost atom lies at a depth of 0.0 Å for Cu, 0.3 Å for S, 1.7 Å for Zn and 1.7 Å for Ge", "note": "The lattice lengths are the unstrained crystal's, and the bare levels the strained film's.", "hse06_gap_eV": 1.66, "r2scan_rvv10_gap_without_spin_orbit_coupling_eV": 0.8, "spin_orbit_coupling_included": true, "bare_ionisation_energy_eV": 5.37, "bare_electron_affinity_eV": 3.71}, "fit": "2 cells of Cu₂ZnGeS₄(001) on 1 of Cs₂PbCl₆(100), with [110] along [011], in 53.8 Å² and 116 atoms; the film is strained by −1.4% and −1.4% in the plane and +1.8% along its normal", "values": {"valence_offset_eV": 1.6, "conduction_offset_eV": 0.84, "work_of_separation_J_per_m2": 0.3, "shortest_distance_across_A": 2.27, "interface_dipole_eV": 0.16, "alignment": "staggered (type II), with the lower conduction edge in Cs₂PbCl₆ and the higher valence edge in Cu₂ZnGeS₄"}, "standard_errors": {"valence_offset_eV": 0.2, "conduction_offset_eV": 0.2, "interface_dipole_eV": 0.2}, "definitions": {"valence_offset_eV": "The film's valence edge less the substrate's.", "conduction_offset_eV": "The film's conduction edge less the substrate's.", "work_of_separation_J_per_m2": "The energy to part the interface into two relaxed slabs, with the film still strained.", "shortest_distance_across_A": "The shortest distance between an atom of the substrate and one of the film.", "interface_dipole_eV": "How far joining raises the film's levels against the substrate's, from where a common vacuum level puts them.", "standard_errors": "Rough allowances for tied endings, a field in a slab, charge in r²SCAN's bands or a semimetal's gap on the k-mesh. They aren't statistical, and leave out the method's own error."}, "search": ["the learned potential PET-MAD, with D3's dispersion, relaxed 32 placings, and has a work of separation of 0.33 J/m² for this one", "Cs₂PbCl₆ ends, before relaxing and in one cell of its face, in CsCl, PbCl₄ at 2.6 Å (the cut goes through a plane of Cs₂Cl₂, and leaves it partly filled, with CsCl)", "Cu₂ZnGeS₄ ends, before relaxing and in one cell of its face, in Cu, S₂ at 1.3 Å, ZnGe at 2.6 Å (the cut goes through a plane of Cu₂, and leaves it partly filled, with Cu)"], "other_endings": [], "bonding": "shortest distance across 2.27 Å (Cu–Cl, the film's atom first); contacts within 1.17 times their covalent radii and 0.7 Å of both atoms' shortest: Cu–Cl 1.9 per nm² at 2.27 Å, Cu–Cs 1.9 per nm² at 3.60 Å, S–Cs 3.7 per nm² at 3.64–3.82 Å", "structure": {"cell_A": [[7.337, 0.0, 0.0], [0.0, 7.337, 0.0], [0.0, 0.0, 61.44]], "symbols": "Cs Cl Pb Cl Cl Cl Cl Cl Cs Cs Cl Pb Cl Cl Cl Cl Cl Cs Cs Cl Pb Cl Cl Cl Cl Cl Cs Cs Cl Pb Cl Cl Cl Cl Cl Cs Cu S S Zn Ge S S Cu Cu S S Zn Ge S S Cu Cu S S Zn Ge S S Cu Cu S S Zn Ge S S Cu Cu S S Zn Ge S S Cu Cu S S Zn Ge S S Cu Cu S S Zn Ge S S Cu Cu S S Zn Ge S S Cu Cu S S Zn Ge S S Cu Cu S S Zn Ge S S Cu", "substrate_atoms": 36, "positions_from_the_learned_potential_A": [[3.66, 7.33, 6.98], [3.67, 3.66, 6.68], [3.67, 3.66, 9.24], [1.88, 5.46, 9.26], [5.45, 1.86, 9.26], [1.89, 1.86, 9.26], [5.45, 5.46, 9.25], [3.67, 3.67, 11.78], [0.01, 3.66, 11.85], [3.67, 7.33, 11.92], [7.34, 7.33, 11.95], [0.0, 0.0, 14.5], [5.54, 1.8, 14.5], [1.8, 5.54, 14.5], [5.54, 5.54, 14.5], [1.8, 1.8, 14.5], [0.0, -0.0, 17.04], [3.67, -0.0, 17.09], [-0.0, 3.67, 17.09], [3.67, 3.67, 17.14], [3.67, 3.67, 19.68], [1.87, 5.47, 19.68], [5.47, 1.87, 19.68], [1.87, 1.87, 19.68], [5.47, 5.47, 19.68], [3.66, 3.67, 22.24], [0.01, 3.67, 22.23], [3.67, 0.0, 22.29], [0.02, 0.01, 22.32], [7.31, 7.33, 24.84], [5.54, 1.82, 24.91], [1.77, 5.54, 24.97], [5.51, 5.54, 24.91], [1.79, 1.76, 25.02], [7.09, 7.31, 27.56], [7.33, 3.68, 27.19], [5.11, 3.86, 54.76], [7.18, 3.77, 54.48], [6.71, 0.28, 54.48], [6.95, 5.7, 53.13], [6.94, 2.03, 53.08], [1.4, 2.01, 51.72], [5.16, 2.04, 51.71], [1.45, 3.86, 50.42], [5.11, 3.86, 50.38], [6.95, 0.14, 49.07], [6.95, 3.92, 49.07], [6.95, 2.03, 47.7], [6.95, 5.7, 47.7], [5.06, 2.03, 46.34], [1.5, 2.03, 46.33], [5.11, 3.86, 45.01], [1.44, 3.86, 45.01], [6.95, 3.81, 43.68], [6.95, 0.25, 43.68], [6.95, 5.7, 42.31], [6.95, 2.03, 42.31], [1.39, 2.03, 40.95], [5.17, 2.03, 40.95], [1.44, 3.86, 39.62], [5.11, 3.86, 39.62], [6.95, 0.14, 38.29], [6.95, 3.92, 38.29], [6.95, 2.03, 36.93], [6.95, 5.7, 36.93], [5.06, 2.03, 35.56], [1.5, 2.03, 35.56], [5.13, 3.86, 34.23], [1.45, 3.87, 34.21], [6.94, 3.82, 32.9], [6.97, 0.23, 32.91], [6.95, 5.71, 31.48], [6.98, 2.01, 31.54], [1.4, 2.14, 30.18], [5.22, 1.81, 30.15], [1.12, 0.15, 29.33], [1.44, 0.19, 54.76], [3.51, 0.11, 54.48], [3.04, 3.95, 54.48], [3.28, 2.03, 53.13], [3.27, 5.7, 53.08], [5.07, 5.68, 51.72], [1.49, 5.71, 51.71], [5.11, 0.19, 50.42], [1.44, 0.2, 50.38], [3.28, 3.81, 49.07], [3.28, 0.25, 49.07], [3.28, 5.7, 47.7], [3.28, 2.03, 47.7], [1.39, 5.7, 46.34], [5.17, 5.7, 46.33], [1.44, 0.19, 45.01], [5.11, 0.2, 45.01], [3.28, 0.14, 43.68], [3.28, 3.92, 43.68], [3.28, 2.03, 42.31], [3.28, 5.7, 42.31], [5.06, 5.7, 40.95], [1.5, 5.7, 40.95], [5.11, 0.19, 39.62], [1.44, 0.2, 39.62], [3.28, 3.81, 38.29], [3.28, 0.25, 38.29], [3.28, 5.7, 36.93], [3.28, 2.03, 36.93], [1.39, 5.7, 35.56], [5.17, 5.7, 35.56], [1.44, 0.19, 34.24], [5.12, 0.2, 34.22], [3.27, 0.17, 32.92], [3.3, 3.94, 32.91], [3.29, 2.04, 31.51], [3.25, 5.73, 31.54], [5.0, 5.96, 30.14], [1.52, 5.52, 30.17], [5.04, 3.88, 29.96]], "relaxed_positions_A": [[3.66, 7.33, 6.98], [3.67, 3.66, 6.68], [3.67, 3.66, 9.24], [1.88, 5.46, 9.26], [5.45, 1.86, 9.26], [1.89, 1.86, 9.26], [5.45, 5.46, 9.25], [3.67, 3.67, 11.78], [0.01, 3.66, 11.85], [3.67, 7.33, 11.92], [7.34, 7.33, 11.95], [0.0, 0.0, 14.5], [5.54, 1.8, 14.5], [1.8, 5.54, 14.5], [5.54, 5.54, 14.5], [1.8, 1.8, 14.5], [0.0, 0.0, 17.04], [3.67, 0.0, 17.09], [0.0, 3.67, 17.09], [3.67, 3.67, 17.14], [3.67, 3.67, 19.68], [1.87, 5.47, 19.68], [5.47, 1.87, 19.68], [1.87, 1.87, 19.68], [5.47, 5.47, 19.68], [3.67, 3.67, 22.23], [0.01, 3.67, 22.25], [3.67, 0.0, 22.3], [0.02, 0.01, 22.29], [7.32, 7.34, 24.82], [5.54, 1.82, 24.86], [1.79, 5.54, 24.89], [5.53, 5.53, 24.85], [1.8, 1.79, 24.92], [7.2, 7.31, 27.51], [7.35, 3.68, 27.18], [5.1, 3.86, 54.78], [7.17, 3.78, 54.5], [6.7, 0.28, 54.49], [6.94, 5.7, 53.15], [6.94, 2.03, 53.1], [1.39, 2.02, 51.73], [5.15, 2.05, 51.73], [1.44, 3.86, 50.43], [5.11, 3.87, 50.4], [6.94, 0.15, 49.08], [6.94, 3.92, 49.08], [6.94, 2.03, 47.71], [6.94, 5.7, 47.71], [5.05, 2.03, 46.35], [1.49, 2.03, 46.35], [5.11, 3.86, 45.02], [1.44, 3.87, 45.02], [6.94, 3.81, 43.69], [6.94, 0.26, 43.69], [6.94, 5.7, 42.33], [6.94, 2.03, 42.33], [1.38, 2.03, 40.96], [5.16, 2.03, 40.96], [1.44, 3.86, 39.63], [5.11, 3.87, 39.63], [6.94, 0.15, 38.31], [6.94, 3.92, 38.31], [6.94, 2.03, 36.94], [6.94, 5.7, 36.94], [5.05, 2.03, 35.58], [1.49, 2.03, 35.57], [5.11, 3.86, 34.25], [1.44, 3.87, 34.23], [6.94, 3.81, 32.91], [6.95, 0.22, 32.93], [6.93, 5.7, 31.5], [6.97, 2.0, 31.56], [1.39, 2.15, 30.18], [5.21, 1.8, 30.16], [1.16, 0.16, 29.35], [1.44, 0.19, 54.78], [3.5, 0.11, 54.5], [3.03, 3.95, 54.49], [3.27, 2.03, 53.15], [3.27, 5.7, 53.1], [5.06, 5.68, 51.73], [1.48, 5.72, 51.73], [5.11, 0.19, 50.43], [1.44, 0.2, 50.4], [3.27, 3.81, 49.08], [3.28, 0.26, 49.08], [3.27, 5.7, 47.71], [3.27, 2.03, 47.71], [1.38, 5.7, 46.35], [5.16, 5.7, 46.35], [1.44, 0.2, 45.02], [5.11, 0.2, 45.02], [3.27, 0.15, 43.69], [3.28, 3.92, 43.69], [3.27, 2.03, 42.33], [3.27, 5.7, 42.33], [5.05, 5.7, 40.96], [1.49, 5.7, 40.96], [5.11, 0.2, 39.63], [1.44, 0.2, 39.63], [3.27, 3.81, 38.31], [3.28, 0.26, 38.31], [3.27, 5.7, 36.94], [3.27, 2.03, 36.94], [1.38, 5.7, 35.58], [5.16, 5.7, 35.57], [1.43, 0.2, 34.26], [5.11, 0.2, 34.24], [3.25, 0.17, 32.93], [3.29, 3.93, 32.92], [3.29, 2.04, 31.53], [3.25, 5.74, 31.56], [5.0, 5.95, 30.15], [1.51, 5.52, 30.17], [5.05, 3.87, 29.94]], "largest_force_eV_per_A": 0.021}, "notes_on_the_results": {"known_limit": "Our DFT code often warns that a k-mesh, which is shifted off Γ, lacks the crystal's symmetry. For 107 bulk crystals with that warning, the HSE06 gaps were within 0.1 eV of VASP's. Its effect on the slabs is untested. ", "warnings": ["Cs₂PbCl₆'s bare levels, and so the dipole, are those of its partly filled plane, and may be far from a real surface's. So may the line-up, where the crystals hardly bond.", "Cu₂ZnGeS₄'s bare levels, and so the dipole, are those of its partly filled plane, and may be far from a real surface's. So may the line-up, where the crystals hardly bond.", "In r²SCAN's narrower gaps the two crystals' bands overlap, so charge that passes between them may make the offsets too small."]}, "run_times": ["structure search with the learned potential PET-MAD and D3 (116 atoms): 237 s on 16 vCPUs (AMD EPYC).", "r²SCAN+rVV10 potentials and edges of a bulk crystal in our DFT code, 2 runs (8 to 9 atoms): 6 to 7 s each on 16 vCPUs (AMD EPYC).", "HSE06 band edges of a bulk crystal in our DFT code, 2 runs (8 to 9 atoms): 17 to 18 s each on 16 vCPUs (AMD EPYC, Intel Xeon).", "r²SCAN+rVV10 relaxation of a slab in our DFT code, 3 runs (36 to 116 atoms): 24 to 257 s each on 16 vCPUs (AMD EPYC).", "r²SCAN+rVV10 single point of a slab in our DFT code, 3 runs (36 to 116 atoms): 23 to 275 s each on 16 vCPUs (AMD EPYC)."]}